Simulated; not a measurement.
{"material": "P-4m2 Si₃Ge(110) [diamond structure (100)] on I4/mmm BaO₂(001)", "family": "junctions of semiconductors and insulators", "design": {"substrate": "BaO2", "film": "Si3Ge", "fit": 1}, "method": "One abrupt interface between two stoichiometric slabs in vacuum, at 0 K, with the film strained to the substrate. Indices are on the axes of each space group's standard setting. Each crystal was relaxed beforehand in r²SCAN+rVV10 in VASP. The learned potential PET-MAD ranked its faces and endings, and with D3 chose the arrangement, and but for magnetic metals and some other magnets set the film's thinning and inner displacements and each slab's far face, which DFT holds as they are. r²SCAN+rVV10 in our DFT code (PAW, 480 eV, dipole correction) relaxed up to 6 Å on each side of the interface, and the same atoms of each slab alone, for up to three pairs of endings. The values are those of the pair with the highest work of separation less the cost of its two cuts, which is the potential's less what the bare slabs gain in DFT. Band edges are those of the unstrained bulk crystals in HSE06, plus any spin–orbit shift from r²SCAN in VASP, lined up by the atoms' potentials in each slab's middle, and followed to the interface along any field there.", "check_against_measurements": {"summary": "The valence offsets were compared with published measurements on 103 pairs, whatever face was measured, and the conduction offsets on 40, many of them derived from measured gaps. They were 0.91 and 0.93 eV off (root mean square). Half of the valence offsets were within 0.38 eV, but 19 missed by over 1 eV, and the worst by 3.9 eV. Sorted afterwards, those with a face that is said to be made neutral by a partly filled plane, or with a warning of a field, did no better than predicting no change, and those with a gap of over 6 eV were about 1.2 eV off. The work and the dipole are unchecked. About a fifth of the library was added after this comparison: most of its magnets, ordered alloys and semimetals, every crystal of over 24 atoms, and those with Pr, Nd or a noble gas.", "properties": {"valence offset": {"bar": "missed, with a mean error in a change of 0.92 eV, against a bar of 0.35 and 1.76 for predicting no change", "least_change_taken_as_resolved": "0.95 eV"}, "conduction offset": {"bar": "missed, with a mean error in a change of 0.70 eV, against a bar of 0.35 and 1.42 for predicting no change", "least_change_taken_as_resolved": "0.95 eV"}}}, "known_limit": "Our DFT code often warns that a k-mesh, which is shifted off Γ, lacks the crystal's symmetry. For 107 bulk crystals with that warning, the HSE06 gaps were within 0.1 eV of VASP's. Its effect on the slabs is untested.", "warnings": ["Under this face, Si₃Ge's ordered cell has planes with unlike shares of Si and Ge, where a random alloy's are alike. So its bare levels and the values belong to this ordering and ending, and needn't be the alloy's.", "Si₃Ge is a small ordered cell, which stands for a crystal whose mixed atoms are usually disordered. Its gap and band edges may differ from a random one's by a few tenths of an eV.", "Nothing tests how far the two crystals would react in time, or whether this interface could be grown. Other faces, endings or oxygen contents can give very different values."], "caution": "Some of these results are doubtful; see the notes after them.", "substrate": {"formula": "BaO2", "space_group": "I4/mmm", "lattice_lengths_A": [3.79, 3.79, 6.813], "face": "(001)", "cells_in_the_ending": 1, "outer_planes_before_relaxing": "O, Ba at 0.7 Å, O at 1.5 Å", "on_the_relaxed_bare_face": "each element's outermost atom lies at a depth of 0.0 Å for O and 0.8 Å for Ba", "hse06_gap_eV": 3.86, "r2scan_rvv10_gap_without_spin_orbit_coupling_eV": 2.68, "spin_orbit_coupling_included": true, "bare_ionisation_energy_eV": 5.54, "bare_electron_affinity_eV": 1.68}, "film": {"formula": "Si3Ge", "space_group": "P-4m2", "lattice_lengths_A": [3.868, 3.868, 5.496], "face": "(110)", "cells_in_the_ending": 1, "outer_planes_before_relaxing": "Si, SiGe at 1.4 Å, Si₂ at 2.7 Å (the cut goes through a plane of Si₂, and leaves it partly filled, with Si)", "on_the_relaxed_bare_face": "each element's outermost atom lies at a depth of 0.0 Å for Ge and 0.2 Å for Si", "note": "The lattice lengths are the unstrained crystal's, and the bare levels the strained film's.", "hse06_gap_eV": 0.82, "r2scan_rvv10_gap_without_spin_orbit_coupling_eV": 0.47, "spin_orbit_coupling_included": true, "bare_ionisation_energy_eV": 5.16, "bare_electron_affinity_eV": 4.33}, "fit": "1 cell of Si₃Ge(110) on 2 of BaO₂(001), with [001] along [110], in 28.7 Å² and 76 atoms; the film is strained by −2.0% and −2.5% in the plane and +2.1% along its normal", "values": {"valence_offset_eV": 0.76, "conduction_offset_eV": -2.27, "work_of_separation_J_per_m2": 1.89, "shortest_distance_across_A": 1.55, "interface_dipole_eV": 0.37, "alignment": "straddling (type I), with the lower conduction edge in Si₃Ge and the higher valence edge in Si₃Ge"}, "standard_errors": {}, "definitions": {"valence_offset_eV": "The film's valence edge less the substrate's.", "conduction_offset_eV": "The film's conduction edge less the substrate's.", "work_of_separation_J_per_m2": "The energy to part the interface into two relaxed slabs, with the film still strained.", "shortest_distance_across_A": "The shortest distance between an atom of the substrate and one of the film.", "interface_dipole_eV": "How far joining raises the film's levels against the substrate's, from where a common vacuum level puts them."}, "search": ["the learned potential PET-MAD, with D3's dispersion, relaxed 32 placings, and has a work of separation of 2.05 J/m² for this one", "BaO₂ ends, before relaxing and in one cell of its face, in O, Ba at 0.7 Å, O at 1.5 Å", "Si₃Ge ends, before relaxing and in one cell of its face, in Si, SiGe at 1.4 Å, Si₂ at 2.7 Å (the cut goes through a plane of Si₂, and leaves it partly filled, with Si)", "Si₃Ge's indices are on its ordered cell's axes, and its (110) is the (100) face of its parent diamond structure", "the far face of Si₃Ge, away from the interface, is capped with hydrogen, which the count of atoms includes"], "other_endings": [], "bonding": "shortest distance across 1.55 Å (Si–O, the film's atom first); contacts within 1.17 times their covalent radii and 0.7 Å of both atoms' shortest: Si–O 3.5 per nm² at 1.55 Å", "structure": {"cell_A": [[3.79, 3.79, 0.0], [-3.79, 3.79, 0.0], [0.0, 0.0, 60.48]], "symbols": "O Ba O O Ba O O Ba O O Ba O O Ba O O Ba O O Ba O O Ba O O Ba O O Ba O O Ba O O Ba O Si Ge Si Si Si Ge Si Si Si Ge Si Si Si Ge Si Si Si Ge Si Si Si Ge Si Si Si Ge Si Si Si Ge Si Si Si Ge Si Si H H H H", "substrate_atoms": 36, "positions_from_the_learned_potential_A": [[-0.0, 7.57, 6.72], [-1.9, 5.67, 7.48], [-0.01, 7.57, 8.21], [1.89, 1.9, 10.12], [-0.0, 7.57, 10.86], [1.9, 1.9, 11.6], [3.79, 3.79, 13.51], [1.9, 1.9, 14.26], [0.0, 0.0, 15.0], [1.9, 1.9, 16.92], [0.0, 0.0, 17.66], [1.9, 1.9, 18.41], [3.79, 3.79, 20.33], [-1.9, 5.67, 21.08], [3.77, 3.79, 21.79], [-1.89, 5.64, 23.67], [3.74, 3.79, 24.42], [-1.89, 5.55, 25.14], [-0.0, 3.78, 6.72], [1.89, 5.67, 7.48], [-0.01, 3.78, 8.21], [1.89, 5.69, 10.12], [-0.0, 3.78, 10.86], [-1.9, 1.9, 11.6], [-0.0, 3.79, 13.51], [-1.9, 1.9, 14.26], [0.0, 3.79, 15.0], [1.9, 5.69, 16.92], [0.0, 3.79, 17.66], [-1.9, 1.9, 18.41], [-0.0, 3.79, 20.33], [-1.89, 1.91, 21.24], [0.02, 3.79, 21.79], [-1.89, 1.95, 23.79], [0.05, 3.79, 24.43], [1.92, 4.46, 26.49], [0.05, 2.7, 52.88], [0.08, 0.83, 51.49], [0.09, 4.48, 51.43], [-1.81, 4.56, 50.09], [1.98, 4.49, 50.09], [-1.82, 2.63, 48.7], [1.99, 2.63, 48.69], [0.1, 2.65, 47.31], [0.06, 6.4, 47.3], [0.08, 0.73, 45.9], [0.08, 4.52, 45.92], [-1.78, 4.54, 44.51], [1.95, 4.51, 44.51], [-1.81, 2.63, 43.1], [1.98, 2.63, 43.12], [0.11, 2.64, 41.72], [0.05, 6.41, 41.72], [0.08, 0.73, 40.31], [0.08, 4.52, 40.33], [-1.78, 4.54, 38.93], [1.95, 4.51, 38.93], [-1.81, 2.63, 37.52], [1.98, 2.63, 37.54], [0.11, 2.64, 36.14], [0.05, 6.41, 36.14], [0.08, 0.73, 34.73], [0.08, 4.52, 34.75], [-1.78, 4.54, 33.33], [1.95, 4.51, 33.36], [-1.81, 2.6, 31.94], [1.98, 2.65, 31.96], [0.12, 2.64, 30.52], [0.05, 6.43, 30.52], [0.42, 0.74, 29.06], [-0.2, 4.53, 29.16], [1.94, 4.52, 28.04], [-1.17, 2.7, 53.73], [1.24, 2.7, 53.76], [0.12, 7.24, 52.46], [0.12, 5.65, 52.34]], "relaxed_positions_A": [[-0.0, 7.57, 6.72], [-1.9, 5.67, 7.48], [-0.01, 7.57, 8.21], [1.89, 1.9, 10.12], [-0.0, 7.57, 10.86], [1.9, 1.9, 11.6], [3.79, 3.79, 13.51], [1.9, 1.9, 14.26], [0.0, 0.0, 15.0], [1.9, 1.9, 16.92], [0.0, 0.0, 17.66], [1.9, 1.9, 18.41], [3.79, 3.79, 20.33], [-1.89, 5.67, 21.04], [3.77, 3.79, 21.79], [-1.89, 5.62, 23.69], [3.74, 3.79, 24.41], [-1.89, 5.55, 25.15], [-0.0, 3.78, 6.72], [1.89, 5.67, 7.48], [-0.01, 3.78, 8.21], [1.89, 5.69, 10.12], [-0.0, 3.78, 10.86], [-1.9, 1.9, 11.6], [0.0, 3.79, 13.51], [-1.9, 1.9, 14.26], [0.0, 3.79, 15.0], [1.9, 5.69, 16.92], [0.0, 3.79, 17.66], [-1.9, 1.9, 18.41], [0.0, 3.79, 20.33], [-1.89, 1.91, 21.19], [0.02, 3.79, 21.79], [-1.89, 1.97, 23.8], [0.06, 3.79, 24.41], [1.9, 4.45, 26.46], [0.05, 2.7, 52.91], [0.09, 0.84, 51.52], [0.09, 4.48, 51.47], [-1.81, 4.57, 50.13], [1.98, 4.5, 50.12], [-1.82, 2.64, 48.74], [1.99, 2.64, 48.72], [0.11, 2.66, 47.34], [0.07, 6.4, 47.33], [0.09, 0.74, 45.93], [0.08, 4.53, 45.95], [-1.78, 4.54, 44.55], [1.95, 4.52, 44.55], [-1.81, 2.63, 43.14], [1.98, 2.64, 43.16], [0.12, 2.65, 41.75], [0.05, 6.41, 41.76], [0.09, 0.74, 40.35], [0.08, 4.53, 40.37], [-1.78, 4.54, 38.96], [1.95, 4.52, 38.96], [-1.81, 2.63, 37.56], [1.98, 2.64, 37.58], [0.12, 2.65, 36.17], [0.05, 6.41, 36.17], [0.09, 0.74, 34.77], [0.08, 4.53, 34.79], [-1.78, 4.54, 33.37], [1.95, 4.52, 33.4], [-1.81, 2.61, 31.98], [1.98, 2.65, 32.01], [0.11, 2.63, 30.58], [0.05, 6.43, 30.58], [0.36, 0.74, 29.12], [-0.15, 4.53, 29.23], [1.93, 4.52, 28.01], [-1.17, 2.7, 53.77], [1.25, 2.7, 53.8], [0.12, 7.25, 52.5], [0.12, 5.65, 52.37]], "largest_force_eV_per_A": 0.018}, "notes_on_the_results": {"warnings": ["The slab of BaO₂ carries a field, by which its levels are put 0.13 eV higher at the interface than in its middle. The values are less sure for that.", "Alone, the slab of Si₃Ge has states deep in its gap, as a face that isn't fully reconstructed does. Its bare levels, the dipole and the work may therefore be far from a real surface's, and so may the line-up where the crystals hardly bond.", "The joined cell has next to no gap in r²SCAN, so the offsets depend on how the states there are filled.", "The joined cell has rearranged, moving an atom of O in BaO₂ by 1.7 Å, and another search could end elsewhere.", "The crystals have begun to react or mix, and the values include that. These atoms have lost at least half of their shortest bonds to their own crystal, and are bonded to the other: 1 O of BaO₂ (from O to Si).", "Alone, the slab of Si₃Ge has rearranged, moving an atom of Si by 1.6 Å. Its bare levels are that slab's, and the work is measured against it."]}, "run_times": ["structure search with the learned potential PET-MAD and D3 (76 atoms): 209 s on 16 vCPUs (AMD EPYC).", "r²SCAN+rVV10 potentials and edges of a bulk crystal in our DFT code, 2 runs (3 to 4 atoms): 4 s each on 16 vCPUs (AMD EPYC, Intel Xeon).", "HSE06 band edges of a bulk crystal in our DFT code, 2 runs (3 to 4 atoms): 7 to 8 s each on 16 vCPUs (AMD EPYC).", "r²SCAN+rVV10 relaxation of a slab in our DFT code, 3 runs (36 to 76 atoms): 27 to 551 s each on 16 vCPUs (AMD EPYC, Intel Xeon).", "r²SCAN+rVV10 single point of a slab in our DFT code, 3 runs (36 to 76 atoms): 11 to 106 s each on 16 vCPUs (AMD EPYC, Intel Xeon)."]}